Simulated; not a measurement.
{"formula": "ZrTeO5", "space_group": "C2/c", "property": "infrared spectrum", "method": {"name": "r²SCAN, from the harmonic vibrations at Γ and the Born charges", "program": "dft", "known_error": "In our tests of r²SCAN on 200 measured infrared and Raman lines of 41 crystals, half of the frequencies were within 1.6% and nine in ten within 7%, soft ones worst, but no intensity was compared with a measurement."}, "notes": ["By symmetry, the optical modes are 8Ag + 10Bg, seen in Raman spectra alone; and 10Au + 11Bu, seen in infrared spectra alone.", "Only a few kinds of bond are examined in naming a mode's motion, so it may also stretch others.", "The lines are at their harmonic, transverse frequencies. Stability away from Γ wasn't calculated. Intensities are areas, averaged over directions and for a mole of the formula as it's written. A relative one has the largest as 100, and is null where symmetry forbids the line. Brackets give the direction of the field that is absorbed. Only the main shares of the kinetic energy are given.", "The values leave out spin–orbit coupling.", "The remaining notes are on the crystal's structure and ground state.", "The gap in r²SCAN is typically 20 to 30% too narrow, by our tests."], "values": {"infrared_active_lines": 21, "strongest_line_cm-1": 743, "its_intensity_km_per_mol": 2490, "total_intensity_km_per_mol": 8407, "highest_polar_longitudinal_frequency_cm-1": 967, "lines": [{"frequency_cm-1": 95, "symmetry": "Bg", "relative_intensity": null, "raman_active": true, "kinetic_energy": "O 100%"}, {"frequency_cm-1": 114, "symmetry": "Bg", "relative_intensity": null, "raman_active": true, "kinetic_energy": "O 98%"}, {"frequency_cm-1": 143, "symmetry": "Bu (⊥ b)", "relative_intensity": 7, "raman_active": false, "kinetic_energy": "Zr 61%, Te 26%"}, {"frequency_cm-1": 158, "symmetry": "Ag", "relative_intensity": null, "raman_active": true, "kinetic_energy": "O 95%"}, {"frequency_cm-1": 170, "symmetry": "Bu (⊥ b)", "relative_intensity": 0, "raman_active": false, "kinetic_energy": "Te 50%, O 45%"}, {"frequency_cm-1": 180, "symmetry": "Ag", "relative_intensity": null, "raman_active": true, "kinetic_energy": "Zr 88%"}, {"frequency_cm-1": 192, "symmetry": "Au (∥ b)", "relative_intensity": 0, "raman_active": false, "kinetic_energy": "O 72%, Te 26%"}, {"frequency_cm-1": 221, "symmetry": "Bg", "relative_intensity": null, "raman_active": true, "kinetic_energy": "Zr 89%"}, {"frequency_cm-1": 249, "symmetry": "Au (∥ b)", "relative_intensity": 29, "raman_active": false, "kinetic_energy": "O 59%, Zr 35%"}, {"frequency_cm-1": 252, "symmetry": "Bu (⊥ b)", "relative_intensity": 23, "raman_active": false, "kinetic_energy": "O 77%, Te 23%"}, {"frequency_cm-1": 253, "symmetry": "Au (∥ b)", "relative_intensity": 2, "raman_active": false, "kinetic_energy": "Te 62%, O 35%"}, {"frequency_cm-1": 266, "symmetry": "Bu (⊥ b)", "relative_intensity": 28, "raman_active": false, "kinetic_energy": "O 67%, Zr 29%"}, {"frequency_cm-1": 268, "symmetry": "Bg", "relative_intensity": null, "raman_active": true, "kinetic_energy": "Zr 95%"}, {"frequency_cm-1": 286, "symmetry": "Ag", "relative_intensity": null, "raman_active": true, "kinetic_energy": "O 100%"}, {"frequency_cm-1": 287, "symmetry": "Bu (⊥ b)", "relative_intensity": 22, "raman_active": false, "kinetic_energy": "O 82%"}, {"frequency_cm-1": 314, "symmetry": "Au (∥ b)", "relative_intensity": 0, "raman_active": false, "kinetic_energy": "Te 58%, O 40%"}, {"frequency_cm-1": 330, "symmetry": "Au (∥ b)", "relative_intensity": 0, "raman_active": false, "kinetic_energy": "O 58%, Te 24%, Zr 18%"}, {"frequency_cm-1": 338, "symmetry": "Bu (⊥ b)", "relative_intensity": 19, "raman_active": false, "kinetic_energy": "O 95%"}, {"frequency_cm-1": 341, "symmetry": "Ag", "relative_intensity": null, "raman_active": true, "kinetic_energy": "O 94%"}, {"frequency_cm-1": 353, "symmetry": "Bg", "relative_intensity": null, "raman_active": true, "kinetic_energy": "O 93%"}, {"frequency_cm-1": 354, "symmetry": "Bu (⊥ b)", "relative_intensity": 12, "raman_active": false, "kinetic_energy": "O 66%, Te 33%"}, {"frequency_cm-1": 362, "symmetry": "Au (∥ b)", "relative_intensity": 0, "raman_active": false, "kinetic_energy": "O 60%, Te 32%"}, {"frequency_cm-1": 384, "symmetry": "Bu (⊥ b)", "relative_intensity": 2, "raman_active": false, "kinetic_energy": "Te 48%, Zr 30%, O 22%"}, {"frequency_cm-1": 392, "symmetry": "Ag", "relative_intensity": null, "raman_active": true, "kinetic_energy": "O 99%"}, {"frequency_cm-1": 394, "symmetry": "Bg", "relative_intensity": null, "raman_active": true, "kinetic_energy": "O 97%"}, {"frequency_cm-1": 434, "symmetry": "Bg", "relative_intensity": null, "raman_active": true, "kinetic_energy": "O 100%"}, {"frequency_cm-1": 448, "symmetry": "Au (∥ b)", "relative_intensity": 8, "raman_active": false, "kinetic_energy": "O 93%"}, {"frequency_cm-1": 491, "symmetry": "Au (∥ b)", "relative_intensity": 24, "raman_active": false, "kinetic_energy": "O 67%, Te 32%"}, {"frequency_cm-1": 493, "symmetry": "Ag", "relative_intensity": null, "raman_active": true, "kinetic_energy": "O 100%"}, {"frequency_cm-1": 646, "symmetry": "Bu (⊥ b)", "relative_intensity": 22, "raman_active": false, "kinetic_energy": "O 91%", "motion": "stretches Te–O"}, {"frequency_cm-1": 664, "symmetry": "Bg", "relative_intensity": null, "raman_active": true, "kinetic_energy": "O 99%", "motion": "stretches Te–O"}, {"frequency_cm-1": 682, "symmetry": "Ag", "relative_intensity": null, "raman_active": true, "kinetic_energy": "O 100%", "motion": "stretches Te–O"}, {"frequency_cm-1": 685, "symmetry": "Bg", "relative_intensity": null, "raman_active": true, "kinetic_energy": "O 100%", "motion": "stretches Te–O"}, {"frequency_cm-1": 686, "symmetry": "Au (∥ b)", "relative_intensity": 26, "raman_active": false, "kinetic_energy": "O 95%", "motion": "stretches Te–O"}, {"frequency_cm-1": 743, "symmetry": "Bu (⊥ b)", "relative_intensity": 100, "raman_active": false, "kinetic_energy": "O 93%", "motion": "stretches Te–O"}, {"frequency_cm-1": 787, "symmetry": "Bu (⊥ b)", "relative_intensity": 9, "raman_active": false, "kinetic_energy": "O 97%", "motion": "stretches Te–O"}, {"frequency_cm-1": 861, "symmetry": "Au (∥ b)", "relative_intensity": 3, "raman_active": false, "kinetic_energy": "O 94%", "motion": "stretches Te–O"}, {"frequency_cm-1": 877, "symmetry": "Ag", "relative_intensity": null, "raman_active": true, "kinetic_energy": "O 100%", "motion": "stretches Te–O"}, {"frequency_cm-1": 886, "symmetry": "Bg", "relative_intensity": null, "raman_active": true, "kinetic_energy": "O 98%", "motion": "stretches Te–O"}]}, "structure": {"cell": {"a": 8.547, "b": 6.223, "c": 7.372, "beta": 115.44}, "sites": [["Zr", "4e", 0, 0.4632, 0.25], ["Te", "4a", 0, 0, 0], ["O", "4e", 0, 0.1014, 0.25], ["O", "8f", 0.012, 0.3028, 0.9667], ["O", "8f", 0.2407, 0.0226, 0.6251]], "relaxed_in": "r²SCAN", "starting_structure": "a guess, made by putting other elements into another crystal's structure, and relaxing or resizing it with learned potentials"}, "ground_state": {"method": "r²SCAN", "program": "dft", "energy_above_hull_meV_per_atom": 0, "magnetic_order": "none"}, "notes_on_the_results": {"notes": ["The Born charges, as means over directions and each element's atoms, are 5.65 for Zr, 6.22 for Te and −2.37 for O. A line's dipole needn't follow from the mean Born charges, since their principal values run from −4.69 to −1.25 for O."]}, "run_times": {"this_property": ["r²SCAN DFPT Γ-point phonons, permittivity and Born charges with their ground state (14 atoms, 98 k-points, further k-points of its own for the field's response): 42 s on 16 vCPUs (AMD EPYC)."]}}